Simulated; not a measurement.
{"material": "amorphous Si₄₃Al₃₄Sc₁₆Ti₇ oxynitride with 16% N", "family": "silicate, aluminate and oxynitride glasses", "design": {"Al": 34, "Mg": 0, "Sr": 0, "La": 0, "Y": 0, "Sc": 16, "Ta": 0, "Ti": 7, "nitrogen": 16}, "nominal_atomic_percent": {"Si": 16.41, "Al": 12.97, "Sc": 6.11, "Ti": 2.67, "O": 51.94, "N": 9.89}, "method": "One small cell of this glass, which a learned potential quenched from the melt. r²SCAN in the DFT code relaxed the atoms without spin, in a cell whose volume the potential had set, and HSE06 was run on the result. A gap lies between a cell's highest filled and lowest empty levels at Γ, so tail and defect states count. The formation energy is from the elements' crystals and O₂ and N₂ molecules, with no correction. The quench is many orders of magnitude faster than any real melt's, and the glass has no hydrogen or pores, so a deposited film may be denser or lighter. This composition may crystallise, unmix or lose nitrogen when it is really melted.", "check_against_measurements": "None of these values has been checked against measurements.", "atoms_in_the_cell": {"Al": 11, "N": 8, "O": 42, "Sc": 5, "Si": 13, "Ti": 2}, "shows_crystalline_order": false, "formation_energy_ev_per_atom": -2.767, "r2scan_gap_ev": 3.329, "hse06_gap_ev": 4.645, "relaxation": {"converged": true, "steps": 19, "energy_change_ev": -0.2, "largest_force_left_ev_per_angstrom": 0.028}, "structure_from_the_learned_potential": {"cubic_cell_side_angstrom": 10.048, "positions_angstrom": {"Al": [[4.704, 1.194, 0.141], [6.602, 2.403, 3.631], [9.574, 8.331, 4.91], [7.831, 7.69, 7.519], [9.565, 2.125, 9.964], [2.106, 5.519, 2.463], [5.959, 9.547, 2.847], [7.362, 1.901, 7.93], [8.593, 3.925, 1.909], [3.284, 0.04, 2.608], [2.742, 2.985, 9.342]], "N": [[3.795, 5.724, 1.571], [1.044, 8.052, 5.885], [6.624, 3.252, 2.042], [5.006, 4.935, 6.79], [5.838, 4.65, 9.596], [2.046, 8.642, 8.613], [7.183, 5.258, 4.851], [9.006, 7.241, 3.525]], "O": [[5.009, 9.677, 9.465], [2.281, 3.844, 2.918], [6.65, 0.613, 4.064], [2.162, 6.543, 3.908], [0.862, 6.286, 1.52], [4.813, 0.678, 1.869], [3.88, 0.106, 6.935], [8.34, 5.625, 1.473], [3.117, 1.19, 9.208], [4.611, 5.393, 4.03], [9.082, 0.433, 0.18], [9.772, 4.389, 6.642], [7.038, 3.486, 7.333], [2.76, 3.254, 7.479], [6.276, 1.939, 9.482], [2.032, 1.13, 3.009], [7.356, 8.393, 9.408], [7.986, 2.415, 4.784], [9.369, 8.491, 7.853], [3.284, 5.075, 8.989], [6.05, 8.263, 7.402], [9.786, 2.509, 1.805], [8.267, 3.408, 0.108], [7.086, 0.69, 6.632], [9.519, 4.295, 3.469], [2.345, 5.67, 6.491], [5.314, 3.143, 4.527], [7.43, 6.051, 7.877], [2.77, 8.593, 1.845], [9.073, 1.894, 8.151], [9.447, 8.081, 0.918], [7.212, 9.328, 1.711], [9.155, 10.026, 4.903], [0.595, 2.52, 5.076], [1.017, 2.882, 9.4], [4.388, 9.333, 3.784], [3.79, 7.584, 5.494], [6.234, 7.746, 3.731], [1.282, 0.468, 7.272], [4.896, 7.117, 9.543], [8.017, 7.721, 5.714], [3.978, 2.89, 0.624]], "Sc": [[4.135, 7.223, 3.34], [5.017, 9.118, 5.842], [4.36, 3.849, 2.482], [1.548, 8.052, 0.46], [0.655, 2.599, 7.186]], "Si": [[6.638, 3.344, 0.316], [5.725, 8.372, 9.007], [9.352, 6.749, 1.955], [7.863, 0.82, 5.227], [0.813, 8.844, 7.399], [4.471, 5.637, 0.01], [2.283, 6.971, 5.511], [8.255, 9.186, 0.532], [6.397, 4.845, 7.919], [2.753, 0.077, 8.062], [3.384, 4.765, 7.326], [5.559, 4.692, 5.146], [7.522, 6.876, 4.344]], "Ti": [[0.951, 2.56, 3.304], [8.863, 4.135, 5.183]]}}, "structure_relaxed_by_dft": {"cubic_cell_side_angstrom": 10.048, "positions_angstrom": {"Al": [[4.727, 1.198, 0.147], [6.555, 2.391, 3.599], [9.534, 8.326, 4.913], [7.823, 7.681, 7.521], [9.531, 2.125, 9.983], [2.075, 5.479, 2.487], [5.958, 9.51, 2.835], [7.344, 1.887, 7.92], [8.597, 3.95, 1.922], [3.27, 0.027, 2.591], [2.695, 2.841, 9.39]], "N": [[3.75, 5.688, 1.568], [1.038, 8.048, 5.846], [6.593, 3.279, 2.03], [5.031, 4.979, 6.77], [5.798, 4.643, 9.567], [2.047, 8.583, 8.568], [7.187, 5.221, 4.812], [8.998, 7.241, 3.53]], "O": [[5.066, 9.722, 9.434], [2.285, 3.817, 2.956], [6.603, 0.6, 4.051], [2.175, 6.557, 3.877], [0.835, 6.225, 1.534], [4.806, 0.668, 1.866], [3.876, 0.072, 6.911], [8.305, 5.642, 1.497], [3.103, 1.107, 9.227], [4.613, 5.38, 4.01], [9.1, 0.447, 0.232], [9.774, 4.394, 6.607], [7.031, 3.473, 7.34], [2.815, 3.394, 7.673], [6.288, 1.955, 9.496], [2.028, 1.132, 3.019], [7.44, 8.461, 9.371], [7.944, 2.405, 4.743], [9.357, 8.533, 7.777], [3.362, 5.546, 8.902], [6.0, 8.199, 7.462], [9.776, 2.525, 1.83], [8.267, 3.443, 0.116], [7.067, 0.685, 6.616], [9.591, 4.342, 3.461], [2.347, 5.631, 6.414], [5.285, 3.144, 4.513], [7.467, 6.032, 7.894], [2.739, 8.63, 1.749], [9.065, 1.906, 8.15], [9.492, 8.065, 0.926], [7.221, 9.289, 1.708], [9.117, 10.022, 4.876], [0.481, 2.526, 5.088], [0.988, 2.854, 9.419], [4.368, 9.272, 3.746], [3.787, 7.562, 5.491], [6.224, 7.708, 3.715], [1.298, 0.454, 7.275], [5.125, 7.215, 9.9], [7.963, 7.723, 5.703], [3.935, 2.873, 0.617]], "Sc": [[4.16, 7.185, 3.328], [5.008, 9.063, 5.854], [4.327, 3.842, 2.494], [1.62, 7.895, 0.401], [0.631, 2.67, 7.214]], "Si": [[6.641, 3.369, 0.31], [5.805, 8.406, 9.075], [9.344, 6.74, 1.962], [7.827, 0.815, 5.197], [0.815, 8.834, 7.364], [4.517, 5.72, 0.03], [2.273, 6.96, 5.478], [8.306, 9.181, 0.556], [6.403, 4.849, 7.9], [2.751, 0.024, 8.053], [3.42, 4.897, 7.376], [5.567, 4.689, 5.132], [7.515, 6.837, 4.335]], "Ti": [[0.933, 2.539, 3.321], [8.918, 4.061, 5.142]]}}, "run_times": ["a learned potential's quench at 7 K/ps in LAMMPS, 4 melts to a run, 4 runs (398 to 401 atoms): 2,852 to 3,949 s each on 4 vCPUs (AMD EPYC, Intel Xeon).", "a learned potential's quench of 6 small cells in LAMMPS (81 atoms): 189 s on 4 vCPUs (AMD EPYC).", "r²SCAN relaxation, 6 runs (79 to 81 atoms): 16 to 123 s each on 16 vCPUs (AMD EPYC, Intel Xeon).", "r²SCAN single point, 6 runs (79 to 81 atoms): 9 to 19 s each on 16 vCPUs (Intel Xeon).", "HSE06 single point, 6 runs (79 to 81 atoms): 12 to 36 s each on 16 vCPUs (AMD EPYC, Intel Xeon)."]}